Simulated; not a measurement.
{"film": "amorphous In–Ga–Zn oxide (In:Ga:Zn = 2:2:1)", "defect": "an added H₂ molecule", "series": "H₂ molecules in amorphous In–Ga–Zn oxide (In:Ga:Zn = 2:2:1), from site to site", "method": "Plane-wave PAW DFT in our DFT code, at the one k-point (¼, ¼, ¼) and at the film's own fixed lattice. r²SCAN found the structures, with the middle of a smooth cutoff at 330 eV in the searches and then at 540 eV. HSE06, DD-PBE0 and HISS are single points at those structures, at 510 eV. DD-PBE0 has 1/ε∞ = 0.278 of exact exchange, by the film's calculated ε∞, and HISS is a double range-separated hybrid. An even number of electrons was relaxed without spin, and then tested for a lower magnetic state in r²SCAN, but in the hybrids only at saddles with a narrow gap. \"HSE06, relaxed\" is no single point, but has each structure converged again in HSE06. At each charge DFT relaxed starting structures about the site, and for a full shell that stayed there a learned potential proposed more. The lowest form at the site was taken, which needn't be the lowest in the cell. Where hops were searched, it then settled, step by step, into any lower minimum that it reaches with its electrons kept, either over less than 0.2 eV or, if that minimum is no hop away, by a way no higher than its lowest hop. Values are for the settled form unless they say otherwise. Only intact H₂ was searched, and a split pair may lie lower. Its turning is treated as a harmonic vibration, which is crude in a wide void. A hop moves an O or H by over 1.5 Å to another site, or changes what an H is bonded to. It keeps any trapped electrons at every minimum and saddle on its way, and in r²SCAN has a barrier back of at least 0.15 eV. Its barrier is r²SCAN's highest saddle over the start, with no zero-point energy or correction for images. Where it has several, those within 0.1 eV of that one were tested too, and some lower ones, as where its prefactor is large. Its rate adds the waiting time over any of them that lengthens the wait by a quarter or more in some method. An untested one may still be the slowest. A rate is along that one way, and counts no time in any minimum but the start. A hop's end may fall further. A single hop may be undone, so these aren't the activation energies of diffusion. Climbing-image nudged elastic bands (NEBs) ran towards the likeliest neighbouring minima. A saddle was sought at each hump, and any that converged was relaxed down both sides, until saddles, or NEBs with no hump, joined the two ends, or a few rounds had run. The lowest hops found are given, with each sort of end in turn. Rates are from harmonic transition-state theory with quantum modes and no thermal expansion, times Skodje and Truhlar's tunnelling factor for a parabolic barrier. A prefactor is one saddle's rate divided by exp(−barrier/kT), so it includes the zero-point energy, which the barrier leaves out. Every method's rate has r²SCAN's prefactor, in which any other mode within 15 cm⁻¹ of zero counts as 15. The modes are the whole cell's, at the lower cutoff. Structures and charges are r²SCAN's. In, Ga and Zn count as bonded to O within 2.65, 2.35 and 2.5 Å, and to H within 2.45, 2.2 and 2.25. A bond to O is broken or made if it passes that by 0.15 Å on both sides. Coordinates are in Å from the O, the vacant site, the H or the middle of two H.", "film's_making": "The film is modelled by 8 cubic, periodic and stoichiometric cells of 168 atoms, with no surface and no hydrogen of their own. A learned potential cooled each from a melt, at 10 K/ps from 1,900 to 700 K, at no pressure. r²SCAN relaxed the cells to zero pressure, though a cube keeps a shear stress of about 1 GPa, and aged them: it put a vacancy (neutral, and +2) or a proton at each O, or a hydride beside each metal atom, relaxed, undid that and relaxed again, and kept any form that was over 0.04 eV lower with no O–O or metal–metal bond. A wider search can still find lower ones. A sputtered or ALD film isn't made so, and its structure may differ.", "known_errors": "At 34 sites r²SCAN's search was repeated with twice the effort and another seed. Of their 50 lowest barriers, 37 stayed within 0.05 eV. The rest moved by a median of 24%, and three several-fold, mostly as the defect began in another form. At the full cutoff and with opposite finite differences, 12 hops' r²SCAN prefactors moved by 0.08 of a decade (root mean square; 20%), but the harmonic approximation itself wasn't tested. Converged again in cells eight times as large, in r²SCAN at the lower cutoff, 61 barriers moved by 0.10 eV (root mean square; 12% of their mean), and most where the defect rearranges the film widely. Nine more had saddles whose filled level lay over r²SCAN's conduction edge or within 0.3 eV of it, and at least four of those ionised. Even with their electrons kept at the defect, the nine fell by 25% on average (17% in HSE06 at those structures), and two by over 75%. At the same structures, 31 r²SCAN barriers differed in VASP by 0.05 eV (root mean square; 6%). Against the RPA at the same structures, 36 barriers of defects with H were on average 12% lower in r²SCAN, and 7 to 8% in HSE06 and DD-PBE0, while HISS's scattered by 12%. For 24 of bare vacancies, the root mean square difference was 5% in HSE06 and DD-PBE0, 10% in r²SCAN and 14% in HISS.", "lab_check": "We found no measured barrier or rate that is known to be this defect's, so these values are unchecked. Models of films' anneals and transistors' drift that were built on like calculations have missed their tests against measurements.", "cell": {"atoms": "In28 Ga28 Zn14 O98", "side_Å": 12.92, "film's_density_g/cm³": 5.88}, "site": "cell 1, site 76, an O that was chosen beside its cell's widest void", "charges": [{"charge": "0", "start": {"hydrogen_is": "H₂", "hydrogen": [{"nearest_O_Å": 2.565, "other_H_Å": 0.748, "Bader_charge_e": -0.01}, {"nearest_O_Å": 2.569, "other_H_Å": 0.748, "Bader_charge_e": 0.0}]}, "search": "33 relaxations at neighbouring places, 22 NEBs and 21 saddles", "hops": [{"hop": "H₂ moves to another place", "saddles_on_the_way": 2, "H_moves_Å": [5.02, 4.4], "film's_change": {"furthest_move": "Zn by 1.94 Å", "move_over_0.5_Å": "2 Zn and 3 O", "bonds_broken": "2 Zn–O", "bonds_made": "1 In–O and 3 Zn–O"}, "saddle": {"its_unstable_mode_moves_most": "H", "hydrogen": [{"nearest_O_Å": 2.184, "other_H_Å": 0.739, "Bader_charge_e": -0.02}, {"nearest_O_Å": 2.024, "other_H_Å": 0.739, "Bader_charge_e": 0.0}], "atoms_within_3.5_Å_of_the_moving_H_xyz": "H 0.00 0.00 0.00; H 0.09 0.52 -0.52; O -0.50 -1.50 1.50; O -1.01 -1.77 -1.41; O 1.72 1.16 1.44; O -1.27 1.45 1.72; Ga -1.84 -1.80 0.28; In 0.29 0.20 2.57; O 0.18 0.99 -2.48; Ga -0.54 -0.67 -2.85; Zn 2.90 -0.20 0.97; Ga -1.41 2.77 0.47; Ga 1.88 2.56 0.33; O 0.30 3.25 -0.33; O 2.72 1.64 -1.08; O -3.22 -0.72 0.74", "imaginary_wavenumber_cm⁻¹": 198}, "end": {"hydrogen_is": "H₂", "hydrogen": [{"nearest_O_Å": 2.423, "other_H_Å": 0.743, "Bader_charge_e": 0.0}, {"nearest_O_Å": 2.197, "other_H_Å": 0.743, "Bader_charge_e": -0.01}]}, "end_over_the_start_eV": {"r²SCAN": 0.24, "HSE06": 0.3, "DD-PBE0": 0.31, "HISS": 0.36, "HSE06, relaxed": 0.28}, "barrier_eV": {"r²SCAN": 0.5, "HSE06": 0.58, "DD-PBE0": 0.59, "HISS": 0.65, "HSE06, relaxed": 0.56}, "barrier's_range_across_methods": {"eV": 0.15, "percent_of_their_mean": 26}, "zero-point_change_eV": 0.0, "rates": {"100 °C": {"prefactor_THz": 5.5, "log10_of_the_rate_per_second": {"r²SCAN": 5.9, "HSE06": 5.0, "DD-PBE0": 4.8, "HISS": 3.9, "HSE06, relaxed": 5.2}, "range_in_decades": 2.0, "H's_rate_over_D's": 1.2}, "250 °C": {"prefactor_THz": 5.6, "log10_of_the_rate_per_second": {"r²SCAN": 7.9, "HSE06": 7.2, "DD-PBE0": 7.1, "HISS": 6.5, "HSE06, relaxed": 7.4}, "range_in_decades": 1.4, "H's_rate_over_D's": 1.3}, "400 °C": {"prefactor_THz": 5.6, "log10_of_the_rate_per_second": {"r²SCAN": 9.0, "HSE06": 8.4, "DD-PBE0": 8.4, "HISS": 7.9, "HSE06, relaxed": 8.6}, "range_in_decades": 1.1, "H's_rate_over_D's": 1.3}}}, {"hop": "from H₂ to one H on metal and a hydroxyl", "saddles_on_the_way": 1, "H_moves_Å": [1.07, 1.67], "film's_change": {"furthest_move": "Zn by 0.80 Å", "move_over_0.5_Å": "1 Zn and 1 O", "bonds_broken": "1 In–O and 1 Zn–O"}, "saddle": {"its_unstable_mode_moves_most": "H", "hydrogen": [{"nearest_O_Å": 2.235, "its_metals": "Zn at 1.75 Å (3 O)", "other_H_Å": 0.937, "Bader_charge_e": -0.39}, {"nearest_O_Å": 1.318, "next_O_Å": 2.78, "between_those_O_Å": 3.28, "nearest_O's_metals": "Ga at 1.82 Å (4 O), Ga at 1.84 Å (4 O)", "other_H_Å": 0.937, "Bader_charge_e": 0.38}], "atoms_within_3.5_Å_of_the_moving_H_xyz": "H 0.00 0.00 0.00; H 0.80 -0.44 0.20; O -0.94 0.74 -0.56; Ga 0.34 1.81 -1.29; Zn 1.29 -0.14 1.85; Ga -2.02 -0.51 -1.37; O 0.12 1.21 2.50; O 1.32 2.45 0.15; O 1.47 0.96 -2.45; O -2.64 -1.50 0.07; O -1.03 -1.36 -2.66; O 0.12 -3.13 -0.52; O 1.20 -2.02 2.27; Ga 0.38 2.80 1.74; Ga 1.52 -2.92 0.69", "imaginary_wavenumber_cm⁻¹": 599}, "end": {"hydrogen_is": "one H on metal and a hydroxyl", "hydrogen": [{"nearest_O_Å": 2.605, "its_metals": "Zn at 1.65 Å (3 O), In at 2.25 Å (5 O)", "other_H_Å": 2.581, "Bader_charge_e": -0.47}, {"nearest_O_Å": 0.98, "next_O_Å": 2.09, "between_those_O_Å": 2.98, "nearest_O's_metals": "Ga at 1.89 Å (4 O), Ga at 1.92 Å (4 O)", "other_H_Å": 2.581, "Bader_charge_e": 0.62}]}, "end_over_the_start_eV": {"r²SCAN": 0.22, "HSE06": 0.19, "DD-PBE0": 0.2, "HISS": 0.3, "HSE06, relaxed": 0.19}, "barrier_eV": {"r²SCAN": 0.66, "HSE06": 0.68, "DD-PBE0": 0.71, "HISS": 0.84, "HSE06, relaxed": 0.69}, "barrier's_range_across_methods": {"eV": 0.18, "percent_of_their_mean": 26}, "zero-point_change_eV": -0.03, "rates": {"100 °C": {"prefactor_THz": 4.7, "log10_of_the_rate_per_second": {"r²SCAN": 3.8, "HSE06": 3.4, "DD-PBE0": 3.0, "HISS": 1.3, "HSE06, relaxed": 3.4}, "range_in_decades": 2.5, "H's_rate_over_D's": 2.0}, "250 °C": {"prefactor_THz": 2.6, "log10_of_the_rate_per_second": {"r²SCAN": 6.1, "HSE06": 5.8, "DD-PBE0": 5.5, "HISS": 4.3, "HSE06, relaxed": 5.8}, "range_in_decades": 1.8, "H's_rate_over_D's": 1.9}, "400 °C": {"prefactor_THz": 1.8, "log10_of_the_rate_per_second": {"r²SCAN": 7.3, "HSE06": 7.1, "DD-PBE0": 6.9, "HISS": 5.9, "HSE06, relaxed": 7.1}, "range_in_decades": 1.4, "H's_rate_over_D's": 1.8}}}, {"hop": "from H₂ to one H on metal and a hydroxyl", "saddles_on_the_way": 1, "H_moves_Å": [1.74, 0.7], "film's_change": {"furthest_move": "Zn by 0.88 Å", "move_over_0.5_Å": "2 Zn", "bonds_broken": "1 Zn–O"}, "saddle": {"its_unstable_mode_moves_most": "H", "hydrogen": [{"nearest_O_Å": 1.277, "next_O_Å": 2.71, "between_those_O_Å": 2.9, "nearest_O's_metals": "Ga at 1.94 Å (4 O), Ga at 1.95 Å (4 O), Zn at 2.14 Å (4 O)", "other_H_Å": 1.0, "Bader_charge_e": 0.4}, {"nearest_O_Å": 2.263, "its_metals": "Zn at 1.84 Å (3 O)", "other_H_Å": 1.0, "Bader_charge_e": -0.41}], "atoms_within_3.5_Å_of_the_moving_H_xyz": "H 0.00 0.00 0.00; H 0.26 0.92 0.29; O -0.14 -1.26 -0.18; Ga 1.33 -1.43 1.08; Zn 0.86 1.36 1.98; Ga 0.28 -1.67 -2.04; O -1.42 0.25 -2.30; Zn -2.08 -1.69 0.59; O 0.88 -0.49 2.56; O 2.61 -0.94 -0.10; Ga -2.43 1.16 -1.05; O -2.94 0.10 0.39; O 1.27 -0.40 -2.94; O -1.74 2.77 -0.55; Ga -0.04 3.27 -0.98; O 1.09 2.43 -2.13", "imaginary_wavenumber_cm⁻¹": 902}, "end": {"hydrogen_is": "one H on metal and a hydroxyl", "hydrogen": [{"nearest_O_Å": 0.976, "next_O_Å": 2.09, "between_those_O_Å": 2.81, "nearest_O's_metals": "Ga at 1.96 Å (4 O), Ga at 1.99 Å (4 O)", "other_H_Å": 2.291, "Bader_charge_e": 0.6}, {"nearest_O_Å": 2.645, "its_metals": "Zn at 1.63 Å (3 O)", "other_H_Å": 2.291, "Bader_charge_e": -0.47}]}, "end_over_the_start_eV": {"r²SCAN": 0.32, "HSE06": 0.31, "DD-PBE0": 0.33, "HISS": 0.41, "HSE06, relaxed": 0.31}, "barrier_eV": {"r²SCAN": 0.7, "HSE06": 0.71, "DD-PBE0": 0.73, "HISS": 0.79, "HSE06, relaxed": 0.71}, "barrier's_range_across_methods": {"eV": 0.09, "percent_of_their_mean": 13}, "zero-point_change_eV": -0.03, "rates": {"100 °C": {"prefactor_THz": 23.0, "log10_of_the_rate_per_second": {"r²SCAN": 3.9, "HSE06": 3.8, "DD-PBE0": 3.5, "HISS": 2.6, "HSE06, relaxed": 3.8}, "range_in_decades": 1.3, "H's_rate_over_D's": 3.2}, "250 °C": {"prefactor_THz": 9.4, "log10_of_the_rate_per_second": {"r²SCAN": 6.2, "HSE06": 6.1, "DD-PBE0": 6.0, "HISS": 5.3, "HSE06, relaxed": 6.1}, "range_in_decades": 0.9, "H's_rate_over_D's": 2.6}, "400 °C": {"prefactor_THz": 5.7, "log10_of_the_rate_per_second": {"r²SCAN": 7.5, "HSE06": 7.4, "DD-PBE0": 7.3, "HISS": 6.8, "HSE06, relaxed": 7.4}, "range_in_decades": 0.7, "H's_rate_over_D's": 2.2}}}]}], "note_on_the_runs": "A run of rough relaxations has up to four, with the time of all and the steps of the longest.", "run_times": ["rough r²SCAN relaxations of a search, in our DFT code, 9 runs (170 atoms): 147 to 451 s each on 8 vCPUs (AMD EPYC).", "rough r²SCAN bands, with their saddles and descents, in our DFT code, 22 runs (170 atoms): 228 to 1,320 s each on 8 vCPUs (AMD EPYC, Intel Xeon).", "r²SCAN saddle search and single point, in our DFT code, 3 runs (170 atoms): 311 to 368 s each on 8 vCPUs (AMD EPYC).", "single points in HSE06, DD-PBE0, HISS, with the search for lower states, in our DFT code, 6 runs (170 atoms): 39 to 68 s each on one H200.", "HSE06 saddle search and single point, in our DFT code, 3 runs (170 atoms): 28 to 56 s each on one H200.", "r²SCAN relaxation and single point, in our DFT code, 3 runs (170 atoms): 252 to 324 s each on 8 vCPUs (AMD EPYC).", "HSE06 relaxation and single point, in our DFT code, 2 runs (170 atoms): 25 to 28 s each on one H200.", "the whole cell's rough r²SCAN force constants, by finite differences, in our DFT code, 4 runs (170 atoms): 172 to 230 s each on one H200.", "HSE06 relaxation and single point, in our DFT code (170 atoms): 23 s on one H100."]}